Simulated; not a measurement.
{"formula": "Y3AlTiS7", "space_group": "P6_3", "property": "orbital make-up of the electronic states", "method": {"name": "r²SCAN, with Löwdin's projections of the states", "program": "our DFT code", "known_error": "In our tests on 61 crystals, our DFT code and VASP agreed within 0.05 eV on a centre and 1 point on a share nine times in ten, but another choice of orbitals often changes a share by 10 to 60% of itself, and typically moves a centre by 0.1 eV, or by 0.3 for an early metal's d and 0.7 for a metal's p."}, "notes": ["Our DFT code projects the states on free atoms' orbitals, made orthogonal by Löwdin's method, and our own script averages over energy, so counts and shares are approximate.", "A shell's centre is the mean energy of the middle 80% of its filled states, over all its element's atoms, and its marks are the means around their 10% and 90% points. Its count includes its share of the bonds, so a formally empty shell has one too.", "Energies are from the valence-band top, and states are counted down to −17 eV. A shell may have gaps between its marks, so its centre is a mean and needn't be a level. Weight in a distant band can pull a mark far out, and the centre too.", "The shares of the highest filled and the lowest empty state are means over any states that are degenerate with them. Those within 0.3 eV can differ, since a flatter band nearby can outweigh that state.", "The rest of the states lies in shells that aren't named, such as most elements' outer s, or in no orbital, as between the atoms. Most metals' empty p shells aren't projected on, so their neighbours' counts and shares take in part of that weight.", "The d shell of Y is wide enough to take in part of the neighbours' states, so its weight in the filled states can be too high.", "The remaining notes are on the crystal's structure and ground state.", "r²SCAN can choose the wrong magnetic order, or give one to a crystal that really has none."], "caution": "The crystal's structure or ground state is in some doubt; see the notes after the results.", "structure": {"cell": {"a": 9.618, "c": 6.227}, "sites": [["Y", "6c", 0.1538, 0.3801, 0], ["Al", "2b", "1/3", "2/3", 0.4262], ["Ti", "2a", 0, 0, 0.3411], ["S", "2b", "1/3", "2/3", 0.7862], ["S", "6c", 0.092, 0.5712, 0.2715], ["S", "6c", 0.1036, 0.2378, 0.5945]], "relaxed_in": "r²SCAN", "starting_structure": "a guess, made by putting other elements into another crystal's structure, and relaxing or resizing it with learned potentials"}, "values": {"filled_shells": {"Y 4d": {"electrons_per_atom": 1.7, "centre_eV": null, "lower_mark_eV": null, "upper_mark_eV": -2.2}, "Al 3p": {"electrons_per_atom": 1.6, "centre_eV": null, "lower_mark_eV": null, "upper_mark_eV": -3.5}, "Ti 3d": {"electrons_per_atom": 2.9, "centre_eV": -2.22, "lower_mark_eV": -7.1, "upper_mark_eV": -0.1}, "S 3p": {"electrons_per_atom": 4.8, "centre_eV": -4.04, "lower_mark_eV": -5.9, "upper_mark_eV": -2.6}}, "shares_within_0.3_eV_of_the_valence_band_top_percent": {"Ti 3d": 70, "Y 4d": 15, "S 3p": 11, "the rest": 4}, "shares_within_0.3_eV_of_the_conduction_band_bottom_percent": {"Ti 3d": 66, "Y 4d": 15, "S 3p": 13, "the rest": 5}, "shares_of_the_highest_filled_state_percent": {"Ti 3d": 66, "Y 4d": 15, "S 3p": 14, "the rest": 5}, "shares_of_the_lowest_empty_state_percent": {"Ti 3d": 65, "Y 4d": 16, "S 3p": 14, "the rest": 5}}, "ground_state": {"method": "r²SCAN", "program": "our DFT code", "energy_above_hull_meV_per_atom": 29, "magnetic_order": "antiferromagnetic", "kind_of_order_is_decided_in_this_method": false}, "notes_on_the_results": {"notes": ["Part of Y 4d lies far down, among the s bands, which pull its lower mark down to −13.2 eV, and can pull its centre too, which comes out at −5.10 eV, so neither is given as a value.", "Part of Al 3p lies far down, among the s bands, which pull its lower mark down to −13.9 eV, and can pull its centre too, which comes out at −8.32 eV, so neither is given as a value.", "The remaining notes are on the crystal's structure and ground state.", "The magnetic order is undecided, since the lowest states are too close to rank with confidence.", "A distortion to a lower symmetry strains the crystal by up to 0.5% and shifts atoms by up to 0.04 Å, which is averaged out in the structure that is given.", "Calculated moments can open a gap as narrow as this crystal's in one that is really a metal, as r²SCAN's do in TaSe₂, though a real gap may also be wider."]}, "run_times": {"this_property": ["Our DFT code, r²SCAN single point with density of states (48 atoms, 45 k-points, 216-point k-mesh for the density of states, spin-polarised): 24 min on 16 vCPUs (AMD EPYC)."]}}